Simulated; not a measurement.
{"formula": "Fr3Al2H9", "space_group": "P6_3/mmc", "property": "orbital make-up of the electronic states", "method": {"name": "r²SCAN, with Löwdin's projections of the states", "program": "our DFT code", "known_error": "In our tests on 61 crystals, our DFT code and VASP agreed within 0.05 eV on a centre and 1 point on a share nine times in ten, but another choice of orbitals often changes a share by 10 to 60% of itself, and typically moves a centre by 0.1 eV, or by 0.3 for an early metal's d and 0.7 for a metal's p."}, "notes": ["Our DFT code projects the states on free atoms' orbitals, made orthogonal by Löwdin's method, and our own script averages over energy, so counts and shares are approximate.", "A shell's centre is the mean energy of the middle 80% of its filled states, over all its element's atoms, and its marks are the means around their 10% and 90% points. Its count includes its share of the bonds, so a formally empty shell has one too.", "Energies are from the valence-band top, and states are counted down to −12 eV, or −17 for Al 3p. A shell may have gaps between its marks, so its centre is a mean and needn't be a level. Weight in a distant band can pull a mark far out, and the centre too.", "The shares of the highest filled and the lowest empty state are means over any states that are degenerate with them. Those within 0.3 eV can differ, since a flatter band nearby can outweigh that state.", "The values leave out spin–orbit coupling.", "The remaining notes are on the crystal's structure and ground state.", "Nearly all the compounds of Fr from which the hull is built are copies of like elements' compounds, so a missing competing phase is likelier than usual.", "The gap in r²SCAN is typically 20 to 30% too narrow, by our tests."], "caution": "Some of these results are doubtful; see the notes after them.", "values": {"filled_shells": {"Al 3p": {"electrons_per_atom": 2.1, "centre_eV": -2.66, "lower_mark_eV": -6.6, "upper_mark_eV": -1.2}, "H 1s": {"electrons_per_atom": 1.3, "centre_eV": -1.69, "lower_mark_eV": -5.7, "upper_mark_eV": -0.1}}, "shares_within_0.3_eV_of_the_valence_band_top_percent": {"H 1s": 95, "the rest": 5}, "shares_within_0.3_eV_of_the_conduction_band_bottom_percent": {"Al 3p": 2, "H 1s": 2, "the rest": 96}, "shares_of_the_highest_filled_state_percent": {"H 1s": 97, "the rest": 3}, "shares_of_the_lowest_empty_state_percent": {"Al 3p": 2, "H 1s": 1, "the rest": 97}}, "structure": {"cell": {"a": 6.409, "c": 14.974}, "sites": [["Fr", "2b", 0, 0, 0.25], ["Fr", "4f", "1/3", "2/3", 0.0836], ["Al", "4f", "1/3", "2/3", 0.6635], ["H", "6h", 0.5473, 0.0946, 0.25], ["H", "12k", 0.2011, 0.4022, 0.6082]], "relaxed_in": "r²SCAN", "starting_structure": "a guess, made by putting other elements into another crystal's structure, with its cell estimated from like compounds, by learned potentials and a fit to DFT's volumes"}, "ground_state": {"method": "r²SCAN", "program": "our DFT code", "energy_above_hull_meV_per_atom": 0, "magnetic_order": "none"}, "notes_on_the_results": {"notes": ["The rest of the states lies in shells that aren't named, such as most elements' outer s, or in no orbital, as between the atoms. At the conduction-band bottom it is so large that the named shells are a poor description. Most metals' empty p shells aren't projected on, so their neighbours' counts and shares take in part of that weight."]}, "run_times": {"this_property": ["Our DFT code, r²SCAN single point with density of states (28 atoms, 75 k-points, 400-point k-mesh for the density of states): 44 s on 16 vCPUs (Intel Xeon)."]}}